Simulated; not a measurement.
{"formula": "Fr2RbLuF6", "space_group": "Fm-3m", "property": "Bader charges", "method": {"name": "r²SCAN, with Bader's analysis of the density", "program": "our DFT code", "known_error": "In our tests on over 100 crystals, our DFT code's and VASP's mean charges of an element differed by 0.01 e in the median, and by about 0.3 e at most, in perchlorates, where our DFT code's match a calculation with all the electrons."}, "notes": ["A Bader charge is not an oxidation state: in a salt it's usually smaller, and in an alloy it also counts how the atoms share the space.", "Our own script averages the atoms' charges, and gives any maximum of the density on a bond between two like atoms of a non-metal or metalloid to those atoms.", "The values leave out spin–orbit coupling.", "The remaining notes are on the crystal's structure and ground state.", "Nearly all the compounds of Fr from which the hull is built are copies of like elements' compounds, so a missing competing phase is likelier than usual.", "r²SCAN puts Lu's filled 4f levels above fluorine's 2p band, so a fluoride's gap can be too narrow in r²SCAN. In our tests two Lu fluorides' gaps lay 1.2 to 1.3 eV under those with Y in place of Lu, against 0.2 to 0.3 in HSE06.", "The gap of a halide in r²SCAN is typically 25 to 35% too narrow, by our tests.", "With spin–orbit coupling a gap in r²SCAN is usually too narrow, so it needn't be nearer the real one than the gap without."], "structure": {"cell": {"a": 9.632}, "sites": [["Fr", "8c", 0.25, 0.25, 0.25], ["Rb", "4a", 0, 0, 0], ["Lu", "4b", 0.5, 0.5, 0.5], ["F", "24e", 0.2789, 0, 0]], "relaxed_in": "r²SCAN", "starting_structure": "a guess, made by putting other elements into another crystal's structure, with its cell estimated from like compounds, by learned potentials and a fit to DFT's volumes"}, "values": {"mean_charges_e": {"Fr": 0.94, "Rb": 0.9, "Lu": 2.32, "F": -0.85}, "mean_basin_volumes_Å3": {"Fr": 41.4, "Rb": 24.0, "Lu": 11.6, "F": 17.5}}, "ground_state": {"method": "r²SCAN", "program": "our DFT code", "energy_above_hull_meV_per_atom": 0, "magnetic_order": "none"}, "run_times": {"this_property": ["Our DFT code, r²SCAN single point with Bader charges (10 atoms, 6×6×6 k-mesh): 17 s on 4 vCPUs (Intel Xeon)."]}}